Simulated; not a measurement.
{"material": "Pnma Zr₃N₄(100) on P2₁/m TiS₃(101)", "family": "junctions of semiconductors and insulators", "design": {"substrate": "TiS3", "film": "Zr3N4", "fit": 1}, "method": "One abrupt interface between two stoichiometric slabs in vacuum, at 0 K, with the film strained to the substrate. Indices are on the axes of each space group's standard setting. Each crystal was relaxed beforehand in r²SCAN+rVV10 in VASP. The learned potential PET-MAD ranked its faces and endings, and with D3 chose the arrangement, and but for magnetic metals and some other magnets set the film's thinning and inner displacements and each slab's far face, which DFT holds as they are. r²SCAN+rVV10 in our DFT code (PAW, 480 eV, dipole correction) relaxed up to 6 Å on each side of the interface, and the same atoms of each slab alone, for up to three pairs of endings. The values are those of the pair with the highest work of separation less the cost of its two cuts, which is the potential's less what the bare slabs gain in DFT. Band edges are those of the unstrained bulk crystals in HSE06, plus any spin–orbit shift from r²SCAN in VASP, lined up by the atoms' potentials in each slab's middle, and followed to the interface along any field there.", "check_against_measurements": {"summary": "The valence offsets were compared with published measurements on 103 pairs, whatever face was measured, and the conduction offsets on 40, many of them derived from measured gaps. They were 0.91 and 0.93 eV off (root mean square). Half of the valence offsets were within 0.38 eV, but 19 missed by over 1 eV, and the worst by 3.9 eV. Sorted afterwards, those with a face that is said to be made neutral by a partly filled plane, or with a warning of a field, did no better than predicting no change, and those with a gap of over 6 eV were about 1.2 eV off. The work and the dipole are unchecked. About a fifth of the library was added after this comparison: most of its magnets, ordered alloys and semimetals, every crystal of over 24 atoms, and those with Pr, Nd or a noble gas.", "properties": {"valence offset": {"bar": "missed, with a mean error in a change of 0.92 eV, against a bar of 0.35 and 1.76 for predicting no change", "least_change_taken_as_resolved": "0.95 eV"}, "conduction offset": {"bar": "missed, with a mean error in a change of 0.70 eV, against a bar of 0.35 and 1.42 for predicting no change", "least_change_taken_as_resolved": "0.95 eV"}}}, "warnings": ["Only those faces of Zr₃N₄ that have small cells were tried, so it may have one of lower energy.", "Nothing tests how far the two crystals would react in time, or whether this interface could be grown. Other faces, endings or oxygen contents can give very different values."], "caution": "Some of these results are doubtful; see the notes after them.", "substrate": {"formula": "TiS3", "space_group": "P2_1/m", "lattice_lengths_A": [4.988, 3.403, 8.81], "face": "(101)", "cells_in_the_ending": 1, "outer_planes_before_relaxing": "S₂, TiS at 1.2 Å, TiS at 1.7 Å, S₂ at 2.8 Å", "on_the_relaxed_bare_face": "each element's outermost atom lies at a depth of 0.0 Å for S and 1.3 Å for Ti", "hse06_gap_eV": 1.09, "r2scan_rvv10_gap_without_spin_orbit_coupling_eV": 0.49, "spin_orbit_coupling_included": false, "bare_ionisation_energy_eV": 5.76, "bare_electron_affinity_eV": 4.68}, "film": {"formula": "Zr3N4", "space_group": "Pnma", "lattice_lengths_A": [9.764, 3.279, 10.813], "face": "(100)", "cells_in_the_ending": 1, "outer_planes_before_relaxing": "ZrN, N at 0.9 Å, ZrN at 1.3 Å, Zr at 1.6 Å (the cut goes through a plane of ZrN₂, and leaves it partly filled, with ZrN)", "on_the_relaxed_bare_face": "each element's outermost atom lies at a depth of 0.0 Å for N and 0.4 Å for Zr", "note": "The lattice lengths are the unstrained crystal's, and the bare levels the strained film's.", "hse06_gap_eV": 1.95, "r2scan_rvv10_gap_without_spin_orbit_coupling_eV": 1.4, "spin_orbit_coupling_included": true, "bare_ionisation_energy_eV": 5.4, "bare_electron_affinity_eV": 3.45}, "fit": "1 cell of Zr₃N₄(100) on 1 of TiS₃(101), with [010] along [010], in 36.3 Å² and 118 atoms; the film is strained by +3.8% and −1.3% in the plane and −2.3% along its normal", "values": {"valence_offset_eV": -1.17, "conduction_offset_eV": -0.31, "work_of_separation_J_per_m2": 1.32, "shortest_distance_across_A": 1.93, "interface_dipole_eV": -1.54, "alignment": "staggered (type II), with the lower conduction edge in Zr₃N₄ and the higher valence edge in TiS₃"}, "standard_errors": {}, "definitions": {"valence_offset_eV": "The film's valence edge less the substrate's.", "conduction_offset_eV": "The film's conduction edge less the substrate's.", "work_of_separation_J_per_m2": "The energy to part the interface into two relaxed slabs, with the film still strained.", "shortest_distance_across_A": "The shortest distance between an atom of the substrate and one of the film.", "interface_dipole_eV": "How far joining raises the film's levels against the substrate's, from where a common vacuum level puts them."}, "search": ["the learned potential PET-MAD, with D3's dispersion, relaxed 96 placings of 6 pairs of endings, and has a work of separation of 1.39 J/m² for this one", "TiS₃ ends, before relaxing and in one cell of its face, in S₂, TiS at 1.2 Å, TiS at 1.7 Å, S₂ at 2.8 Å", "Zr₃N₄ ends, before relaxing and in one cell of its face, in ZrN, N at 0.9 Å, ZrN at 1.3 Å, Zr at 1.6 Å (the cut goes through a plane of ZrN₂, and leaves it partly filled, with ZrN)"], "other_endings": ["in the same DFT with TiS₃ ending in S, TiS at 1.7 Å, S at 2.7 Å (the cut goes through a plane of S₂, and leaves it partly filled, with S) and Zr₃N₄ ending in ZrN, N at 1.2 Å, ZrN at 1.6 Å, Zr at 1.9 Å (the cut goes through a plane of ZrN₂, and leaves it partly filled, with ZrN), which ranks 0.15 J/m² behind: valence offset −0.37 eV, conduction offset +0.50 eV, dipole −0.34 eV and work of separation 0.98 J/m², with a bare ionisation energy of 5.66 eV for TiS₃, a bare ionisation energy of 5.69 eV for Zr₃N₄ and N–S nearest across (its joined cell's furthest atom, of S, moved 1.50 Å; less sure, for a rearranged joined cell and the start of a reaction or of mixing)", "in the same DFT with Zr₃N₄ ending in ZrN, N at 1.2 Å, ZrN at 1.6 Å, Zr at 1.9 Å (the cut goes through a plane of ZrN₂, and leaves it partly filled, with ZrN), which ranks 0.26 J/m² behind: valence offset −1.36 eV, conduction offset −0.49 eV, dipole −1.44 eV and work of separation 0.80 J/m², with a bare ionisation energy of 5.69 eV for Zr₃N₄ and N–S nearest across (its joined cell's furthest atom, of S, moved 0.62 Å; less sure, for the start of a reaction or of mixing)"], "bonding": "shortest distance across 1.93 Å (N–Ti, the film's atom first); contacts within 1.17 times their covalent radii and 0.7 Å of both atoms' shortest: N–Ti 2.8 per nm² at 1.93 Å, Zr–S 5.5 per nm² at 2.62–2.67 Å", "structure": {"cell_A": [[3.403, 0.0, 0.0], [0.0, 10.67, 0.0], [0.0, 0.0, 61.44]], "symbols": "S S Ti S S Ti S S S S Ti S S Ti S S S S Ti S S Ti S S S S Ti S S Ti S S S S Ti S S Ti S S S S Ti S S Ti S S N Zr N Zr N Zr N N Zr N Zr N Zr N N Zr N Zr N Zr N N Zr N Zr N Zr N N Zr N Zr N Zr N N Zr N Zr N Zr N N Zr N Zr N Zr N N Zr N Zr N Zr N N Zr N Zr N Zr N N Zr N Zr N Zr N", "substrate_atoms": 48, "positions_from_the_learned_potential_A": [[0.85, 8.02, 6.61], [2.56, 0.08, 6.82], [0.85, 1.34, 7.94], [2.56, 3.17, 7.64], [0.85, 6.79, 8.24], [2.55, 8.61, 8.31], [0.85, 10.01, 9.4], [2.56, 2.26, 9.48], [0.85, 5.13, 10.73], [2.55, 7.9, 10.9], [0.85, 9.36, 11.9], [2.55, 0.51, 11.95], [0.85, 3.92, 12.37], [2.55, 5.74, 12.41], [0.85, 7.19, 13.43], [2.55, 9.99, 13.6], [0.85, 2.25, 14.8], [2.55, 5.04, 14.97], [0.85, 6.5, 15.99], [2.55, 8.31, 16.03], [0.85, 1.06, 16.45], [2.55, 2.88, 16.5], [0.85, 4.33, 17.52], [2.55, 7.13, 17.68], [0.85, 10.05, 18.89], [2.55, 2.18, 19.05], [0.85, 3.63, 20.07], [2.55, 5.45, 20.12], [0.85, 8.87, 20.53], [2.55, 0.01, 20.58], [0.85, 1.46, 21.6], [2.55, 4.26, 21.76], [0.85, 7.19, 22.97], [2.55, 9.99, 23.14], [0.85, 0.77, 24.16], [2.55, 2.59, 24.2], [0.85, 6.0, 24.62], [2.55, 7.82, 24.67], [0.85, 9.28, 25.67], [2.57, 1.37, 25.83], [0.62, 4.22, 27.41], [2.54, 7.14, 27.15], [0.83, 8.57, 28.19], [2.56, 10.37, 28.32], [1.31, 2.65, 28.58], [2.35, 4.93, 29.04], [0.72, 6.53, 29.65], [2.51, 9.18, 29.98], [0.72, 9.32, 54.83], [2.41, 10.53, 54.54], [0.73, 1.37, 53.76], [2.42, 7.74, 53.61], [0.71, 6.58, 53.6], [2.42, 2.71, 52.86], [2.42, 9.76, 52.57], [0.72, 3.85, 52.33], [0.72, 0.12, 51.8], [2.42, 7.11, 51.55], [0.72, 5.87, 51.64], [2.42, 1.66, 51.08], [0.72, 3.21, 50.12], [2.42, 4.52, 50.17], [0.72, 9.8, 49.95], [2.42, 8.35, 49.9], [0.72, 7.01, 49.06], [2.42, 0.48, 48.72], [0.72, 1.73, 48.64], [2.42, 5.5, 48.28], [2.42, 9.23, 47.66], [0.72, 4.36, 47.68], [0.72, 8.1, 47.06], [2.42, 1.19, 46.7], [0.72, 2.44, 46.63], [2.42, 6.58, 46.28], [0.72, 5.15, 45.39], [2.42, 3.74, 45.41], [0.72, 9.08, 45.15], [2.42, 10.49, 45.18], [0.72, 1.24, 44.29], [2.42, 7.78, 43.94], [0.72, 6.52, 43.87], [2.42, 2.77, 43.51], [2.42, 9.69, 42.88], [0.72, 3.9, 42.91], [0.72, 0.16, 42.29], [2.42, 7.07, 41.93], [0.72, 5.82, 41.85], [2.42, 1.68, 41.51], [0.72, 3.1, 40.61], [2.42, 4.51, 40.64], [0.72, 9.85, 40.38], [2.42, 8.44, 40.41], [0.72, 7.01, 39.52], [2.42, 0.48, 39.18], [0.72, 1.73, 39.1], [2.42, 5.5, 38.74], [2.42, 9.23, 38.12], [0.72, 4.36, 38.14], [0.72, 8.1, 37.52], [2.42, 1.19, 37.15], [0.72, 2.44, 37.08], [2.42, 6.58, 36.74], [0.73, 5.23, 35.92], [2.44, 3.77, 35.82], [0.72, 9.08, 35.63], [2.42, 10.4, 35.65], [0.73, 1.23, 34.64], [2.38, 7.68, 34.22], [0.68, 6.45, 34.3], [2.47, 2.8, 33.96], [2.43, 9.73, 33.44], [0.77, 3.79, 33.14], [0.71, 0.12, 32.87], [2.36, 6.99, 32.3], [0.65, 5.84, 32.19], [2.5, 1.59, 31.96], [0.76, 2.9, 31.16], [2.53, 4.31, 30.84]], "relaxed_positions_A": [[0.85, 8.02, 6.61], [2.56, 0.08, 6.82], [0.85, 1.34, 7.94], [2.56, 3.17, 7.64], [0.85, 6.79, 8.24], [2.55, 8.61, 8.31], [0.85, 10.01, 9.4], [2.56, 2.26, 9.48], [0.85, 5.13, 10.73], [2.55, 7.9, 10.9], [0.85, 9.36, 11.9], [2.55, 0.51, 11.95], [0.85, 3.92, 12.37], [2.55, 5.74, 12.41], [0.85, 7.19, 13.43], [2.55, 9.99, 13.6], [0.85, 2.25, 14.8], [2.55, 5.04, 14.97], [0.85, 6.5, 15.99], [2.55, 8.31, 16.03], [0.85, 1.06, 16.45], [2.55, 2.88, 16.5], [0.85, 4.33, 17.52], [2.55, 7.13, 17.68], [0.85, 10.05, 18.89], [2.55, 2.18, 19.05], [0.85, 3.63, 20.07], [2.55, 5.45, 20.12], [0.85, 8.87, 20.53], [2.55, 0.01, 20.58], [0.85, 1.46, 21.6], [2.55, 4.26, 21.76], [0.85, 7.19, 22.97], [2.55, 9.99, 23.14], [0.85, 0.77, 24.16], [2.55, 2.59, 24.2], [0.85, 6.0, 24.62], [2.55, 7.82, 24.67], [0.85, 9.28, 25.68], [2.57, 1.37, 25.84], [0.62, 4.24, 27.37], [2.53, 7.14, 27.16], [0.82, 8.57, 28.21], [2.56, 10.37, 28.34], [1.26, 2.69, 28.57], [2.38, 4.93, 29.03], [0.75, 6.52, 29.66], [2.51, 9.17, 30.0], [0.73, 9.32, 54.84], [2.42, 10.53, 54.55], [0.74, 1.37, 53.77], [2.43, 7.74, 53.62], [0.72, 6.58, 53.61], [2.43, 2.71, 52.87], [2.43, 9.76, 52.58], [0.73, 3.85, 52.34], [0.73, 0.12, 51.81], [2.43, 7.11, 51.56], [0.73, 5.87, 51.65], [2.43, 1.66, 51.09], [0.73, 3.21, 50.13], [2.43, 4.52, 50.18], [0.73, 9.8, 49.96], [2.43, 8.35, 49.91], [0.73, 7.01, 49.07], [2.43, 0.48, 48.73], [0.72, 1.73, 48.65], [2.43, 5.49, 48.29], [2.43, 9.23, 47.67], [0.73, 4.36, 47.69], [0.72, 8.1, 47.07], [2.43, 1.19, 46.71], [0.73, 2.44, 46.64], [2.43, 6.58, 46.29], [0.72, 5.15, 45.4], [2.43, 3.74, 45.42], [0.73, 9.08, 45.16], [2.43, 10.49, 45.19], [0.73, 1.24, 44.3], [2.43, 7.78, 43.95], [0.73, 6.52, 43.88], [2.43, 2.77, 43.52], [2.43, 9.69, 42.9], [0.73, 3.9, 42.92], [0.73, 0.16, 42.3], [2.43, 7.07, 41.94], [0.73, 5.82, 41.87], [2.43, 1.68, 41.52], [0.73, 3.1, 40.62], [2.43, 4.51, 40.65], [0.73, 9.85, 40.4], [2.43, 8.43, 40.42], [0.73, 7.01, 39.53], [2.43, 0.48, 39.19], [0.72, 1.73, 39.11], [2.43, 5.49, 38.75], [2.43, 9.23, 38.13], [0.73, 4.36, 38.15], [0.72, 8.1, 37.53], [2.43, 1.19, 37.16], [0.73, 2.44, 37.09], [2.43, 6.58, 36.75], [0.74, 5.23, 35.89], [2.44, 3.77, 35.83], [0.72, 9.08, 35.65], [2.42, 10.4, 35.68], [0.73, 1.25, 34.68], [2.42, 7.7, 34.23], [0.72, 6.47, 34.31], [2.46, 2.79, 33.98], [2.43, 9.74, 33.47], [0.77, 3.78, 33.16], [0.7, 0.12, 32.89], [2.42, 7.0, 32.31], [0.71, 5.85, 32.2], [2.49, 1.59, 31.97], [0.76, 2.89, 31.18], [2.52, 4.32, 30.86]], "largest_force_eV_per_A": 0.054}, "notes_on_the_results": {"warnings": ["Zr₃N₄'s bare levels, and so the dipole, are those of its partly filled plane, and may be far from a real surface's. So may the line-up, where the crystals hardly bond."]}, "run_times": ["structure search with the learned potential PET-MAD and D3 (118 atoms): 433 s on 16 vCPUs (AMD EPYC).", "r²SCAN+rVV10 potentials and edges of a bulk crystal in our DFT code, 2 runs (8 to 28 atoms): 4 to 6 s each on 16 vCPUs (AMD EPYC).", "HSE06 band edges of a bulk crystal in our DFT code (8 atoms): 6 s on 16 vCPUs (AMD EPYC).", "HSE06 band edges of a bulk crystal in our DFT code (28 atoms): 8 s on 60 vCPUs (Intel Xeon).", "r²SCAN+rVV10 relaxation of a slab in our DFT code, 7 runs (48 to 118 atoms): 36 to 464 s each on 16 vCPUs (AMD EPYC, Intel Xeon).", "r²SCAN+rVV10 single point of a slab in our DFT code, 7 runs (48 to 118 atoms): 13 to 132 s each on 16 vCPUs (AMD EPYC, Intel Xeon)."]}